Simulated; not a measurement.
{"formula": "FrNO2", "space_group": "P3_121", "property": "effective masses", "method": {"name": "r²SCAN without spin–orbit coupling or phonons, as the bare bands' conductivity masses, averaged over each edge's carriers at 300 K", "program": "The DFT code and BoltzTraP2 26.3.1"}, "notes": ["A carrier's mass is the harmonic mean over directions.", "The distance to the next band is the least at one k-point, among the states within 0.1 eV of the edge.", "The remaining notes are on the crystal's structure and ground state.", "Nearly all the compounds of Fr from which the hull is built are copies of like elements' compounds, so a missing competing phase is likelier than usual.", "The gap in r²SCAN is typically 20 to 30% too narrow, by our tests."], "caution": "Some of these results are doubtful; see the notes after them.", "values": {"electron_mass_mₑ": 6.4, "electron_masses_by_direction_mₑ": {"in the ab plane": 5.6, "along c": 9.2}, "electron_density_of_states_mass_mₑ": 11, "effective_density_of_conduction_states_at_300_K_per_cm3": 8.8e+20, "conduction_bottom_at": "L", "distance_to_the_next_conduction_band_eV": 0.07, "hole_mass_mₑ": 5.2, "hole_masses_by_direction_mₑ": {"in the ab plane": 5.6, "along c": 4.5}, "hole_density_of_states_mass_mₑ": 5.1, "effective_density_of_valence_states_at_300_K_per_cm3": 2.9e+20, "valence_top_at": "A", "distance_to_the_next_valence_band_eV": 0.07}, "structure": {"cell": {"a": 6.068, "c": 8.049}, "sites": [["Fr", "3a", 0.3049, 0, "1/3"], ["N", "3b", 0.319, 0, "5/6"], ["O", "6c", 0.1069, 0.4836, 0.0549]], "relaxed_in": "r²SCAN", "starting_structure": "a guess, made by putting other elements into another crystal's structure, with its cell estimated from like compounds, by learned potentials and a fit to DFT's volumes"}, "ground_state": {"method": "r²SCAN", "program": "dft", "energy_above_hull_meV_per_atom": 0, "magnetic_order": "none"}, "notes_on_the_results": {"on_the_method": {"known_error": "We have no test on bands as narrow as its electrons' and holes', whose masses depend strongly on the functional, and whose real carriers often hop as small polarons."}}, "run_times": {"this_property": ["r²SCAN single point with band energies, 2 runs (12 atoms, 36 k-points, bands at 31 k-points): 21 s each on 4 vCPUs (Intel Xeon).", "r²SCAN single point with band energies, 3 runs (12 atoms, 36 k-points): from 13 s (bands at 197 k-points) to 51 s (bands at 320 k-points) on 16 vCPUs, summing to 1.8 min.", "BoltzTraP2, band interpolation and Boltzmann transport (12 atoms, 6 bands, 219 irreducible k-points): 4 s on 4 vCPUs (AMD EPYC).", "Together these used 32 vCPU-minutes."]}}